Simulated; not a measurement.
{"formula": "Ca3Ir(CN)3", "space_group": "P6_3/m", "property": "elastic stiffness", "method": {"name": "r²SCAN, from the stresses under strains of about 1% with the atoms relaxed, at 0 K", "program": "dft", "known_error": "In our tests of r²SCAN on semiconductors and insulators without moments, the bulk modulus was typically 6% from the measured one (167 crystals), and the shear modulus 4%, mostly too high (57)."}, "notes": ["The constants are the independent ones, in Voigt's notation, with x along a and y in the plane of a and b.", "The first three moduli are a polycrystal's, as Hill's means of Reuss's and Voigt's bounds, and they give the sound speeds and the Debye temperature. The hydrostatic bulk modulus is a single crystal's, in the limit of zero pressure. The minimum conductivity is Cahill's estimate of what vibrations alone would carry in the same solid fully disordered, at high temperature, and isn't the crystal's.", "An elastically stable crystal can still have unstable vibrations.", "The values leave out spin–orbit coupling."], "values": {"bulk_modulus_GPa": 72.9, "shear_modulus_GPa": 24.4, "young_modulus_GPa": 65.9, "poisson_ratio": 0.35, "elastically_stable": true, "elastic_constants_GPa": {"C11": 112, "C12": 77.1, "C13": 34.7, "C33": 140, "C44": 21.7}, "density_g_per_cm3": 4.03, "hydrostatic_bulk_modulus_GPa": 72.9, "bulk_modulus_bounds_GPa": [72.9, 73.0], "shear_modulus_bounds_GPa": [22.2, 26.7], "universal_anisotropy_index": 1.0, "bulk_over_shear_modulus": 2.99, "young_moduli_along_x_y_z_GPa": [57.9, 57.9, 127], "linear_compressibilities_along_x_y_z_per_TPa": [4.38, 4.38, 4.97], "longitudinal_sound_speed_km_per_s": 5.12, "transverse_sound_speed_km_per_s": 2.46, "mean_sound_speed_km_per_s": 2.77, "debye_temperature_K": 326, "minimum_lattice_thermal_conductivity_W_per_m_K": 0.88}, "structure": {"cell": {"a": 8.564, "c": 5.067}, "sites": [["Ca", "6h", 0.3566, 0.0626, 0.25], ["Ir", "2c", "1/3", "2/3", 0.25], ["C", "6h", 0.1353, 0.7044, 0.25], ["N", "6h", 0.0185, 0.748, 0.25]], "relaxed_in": "r²SCAN", "starting_structure": "a guess, made by putting other elements into a known structure and scaling its cell"}, "ground_state": {"method": "r²SCAN", "program": "dft", "energy_above_hull_meV_per_atom": 13, "magnetic_order": "none"}, "notes_on_the_results": {"notes": ["The remaining notes are on the crystal's structure and ground state.", "At its size, the gap in r²SCAN is typically 20 to 40% too narrow, by our tests, and can be under half the real one."]}, "run_times": {"this_property": ["r²SCAN relaxation in a fixed cell for the elastic constants, 5 runs (20 atoms, 200 k-points): from 8 s (1 step) to 55 s (6 steps) on 16 vCPUs (AMD EPYC), summing to 2.5 min.", "r²SCAN single point for the elastic constants (20 atoms, 200 k-points): 21 s on 4 vCPUs (AMD EPYC).", "Together these used 41 vCPU-minutes."]}}